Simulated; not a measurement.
{"material": "P-4m2 HgCdTe₂(112) [zincblende (110)] on Fm-3m ZrO₂(110)", "family": "junctions of semiconductors and insulators", "design": {"substrate": "ZrO2 Fm-3m", "film": "HgCdTe2", "fit": 1}, "method": "One abrupt interface between two stoichiometric slabs in vacuum, at 0 K, with the film strained to the substrate. Indices are on the axes of each space group's standard setting. Each crystal was relaxed beforehand in r²SCAN+rVV10 in VASP. The learned potential PET-MAD ranked its faces and endings, and with D3 chose the arrangement, and but for magnetic metals and some other magnets set the film's thinning and inner displacements and each slab's far face, which DFT holds as they are. r²SCAN+rVV10 in our DFT code (PAW, 480 eV, dipole correction) relaxed up to 6 Å on each side of the interface, and the same atoms of each slab alone, for up to three pairs of endings. The values are those of the pair with the highest work of separation less the cost of its two cuts, which is the potential's less what the bare slabs gain in DFT. Band edges are those of the unstrained bulk crystals in HSE06, plus any spin–orbit shift from r²SCAN in VASP, lined up by the atoms' potentials in each slab's middle, and followed to the interface along any field there.", "check_against_measurements": {"summary": "The valence offsets were compared with published measurements on 103 pairs, whatever face was measured, and the conduction offsets on 40, many of them derived from measured gaps. They were 0.91 and 0.93 eV off (root mean square). Half of the valence offsets were within 0.38 eV, but 19 missed by over 1 eV, and the worst by 3.9 eV. Sorted afterwards, those with a face that is said to be made neutral by a partly filled plane, or with a warning of a field, did no better than predicting no change, and those with a gap of over 6 eV were about 1.2 eV off. The work and the dipole are unchecked. About a fifth of the library was added after this comparison: most of its magnets, ordered alloys and semimetals, every crystal of over 24 atoms, and those with Pr, Nd or a noble gas.", "properties": {"valence offset": {"bar": "missed, with a mean error in a change of 0.92 eV, against a bar of 0.35 and 1.76 for predicting no change", "least_change_taken_as_resolved": "0.95 eV"}, "conduction offset": {"bar": "missed, with a mean error in a change of 0.70 eV, against a bar of 0.35 and 1.42 for predicting no change", "least_change_taken_as_resolved": "0.95 eV"}}}, "known_limit": "Our DFT code often warns that a k-mesh, which is shifted off Γ, lacks the crystal's symmetry. For 107 bulk crystals with that warning, the HSE06 gaps were within 0.1 eV of VASP's. Its effect on the slabs is untested.", "warnings": ["Spin–orbit coupling may close or invert HgCdTe₂'s gap, which these edges don't allow for, so they may be out by a few tenths of an eV.", "HgCdTe₂ is a small ordered cell, which stands for a crystal whose mixed atoms are usually disordered. Its gap and band edges may differ from a random one's by a few tenths of an eV.", "Nothing tests how far the two crystals would react in time, or whether this interface could be grown. Other faces, endings or oxygen contents can give very different values."], "caution": "Some of these results are doubtful; see the notes after them.", "substrate": {"formula": "ZrO2", "space_group": "Fm-3m", "lattice_lengths_A": [5.081, 5.081, 5.081], "face": "(110)", "cells_in_the_ending": 1, "outer_planes_before_relaxing": "ZrO₂, ZrO₂ at 1.8 Å", "on_the_relaxed_bare_face": "each element's outermost atom lies at a depth of 0.0 Å for O and 0.3 Å for Zr", "hse06_gap_eV": 5.0, "r2scan_rvv10_gap_without_spin_orbit_coupling_eV": 3.89, "spin_orbit_coupling_included": true, "bare_ionisation_energy_eV": 6.54, "bare_electron_affinity_eV": 1.54}, "film": {"formula": "HgCdTe2", "space_group": "P-4m2", "lattice_lengths_A": [4.609, 4.609, 6.555], "face": "(112)", "cells_in_the_ending": 1, "outer_planes_before_relaxing": "HgCdTe₂, HgCdTe₂ at 2.3 Å", "on_the_relaxed_bare_face": "each element's outermost atom lies at a depth of 0.0 Å for Te, 0.9 Å for Cd and 0.9 Å for Hg", "note": "The lattice lengths are the unstrained crystal's, and the bare levels the strained film's.", "hse06_gap_eV": 0.43, "r2scan_rvv10_gap_without_spin_orbit_coupling_eV": 0.29, "spin_orbit_coupling_included": true, "bare_ionisation_energy_eV": 5.08, "bare_electron_affinity_eV": 4.65}, "fit": "1 cell of HgCdTe₂(112) on 3 of ZrO₂(110), with [1-10] along [1-1-2], in 54.8 Å² and 139 atoms; the film is strained by −4.5% and −4.8% in the plane and +4.9% along its normal", "values": {"valence_offset_eV": 2.95, "conduction_offset_eV": -1.62, "work_of_separation_J_per_m2": 0.66, "shortest_distance_across_A": 2.11, "interface_dipole_eV": 1.49, "alignment": "straddling (type I), with the lower conduction edge in HgCdTe₂ and the higher valence edge in HgCdTe₂"}, "standard_errors": {}, "definitions": {"valence_offset_eV": "The film's valence edge less the substrate's.", "conduction_offset_eV": "The film's conduction edge less the substrate's.", "work_of_separation_J_per_m2": "The energy to part the interface into two relaxed slabs, with the film still strained.", "shortest_distance_across_A": "The shortest distance between an atom of the substrate and one of the film.", "interface_dipole_eV": "How far joining raises the film's levels against the substrate's, from where a common vacuum level puts them."}, "search": ["the learned potential PET-MAD, with D3's dispersion, relaxed 32 placings, and has a work of separation of 0.74 J/m² for this one", "ZrO₂ ends, before relaxing and in one cell of its face, in ZrO₂, ZrO₂ at 1.8 Å", "HgCdTe₂ ends, before relaxing and in one cell of its face, in HgCdTe₂, HgCdTe₂ at 2.3 Å", "HgCdTe₂'s indices are on its ordered cell's axes, and its (112) is the (110) face of its parent zincblende"], "other_endings": [], "bonding": "shortest distance across 2.11 Å (Cd–O, the film's atom first); contacts within 1.17 times their covalent radii and 0.7 Å of both atoms' shortest: Cd–O 1.8 per nm² at 2.11 Å, Te–Zr 1.8 per nm² at 3.01 Å", "structure": {"cell_A": [[3.593, 5.081, 0.0], [-7.185, 5.081, 0.0], [0.0, 0.0, 57.6]], "symbols": "Zr O O Zr O O Zr O O Zr O O Zr O O Zr O O Zr O O Zr O O Zr O O Zr O O Zr O O Zr O O Zr O O Zr O O Zr O O Zr O O Zr O O Zr O O Zr O O Zr O O Zr O O Zr O O Zr O O Zr O O Zr O O Zr O O Zr O O Zr O O Zr O O Zr O O Zr O O Zr O O Zr O O Te Hg Cd Te Te Hg Cd Te Te Hg Cd Te Te Hg Cd Te Te Hg Cd Te Te Hg Cd Te Te Hg Cd Te Te Hg Cd Te Te Hg Cd Te Te Hg Cd Te", "substrate_atoms": 99, "positions_from_the_learned_potential_A": [[-3.59, 5.08, 7.55], [-1.8, 6.31, 7.29], [-5.39, 3.86, 7.29], [-1.79, 7.62, 8.94], [-3.59, 8.88, 9.12], [-3.59, 6.35, 9.12], [-3.59, 5.08, 10.99], [-1.8, 6.35, 10.92], [-5.39, 3.82, 10.92], [-1.8, 7.62, 12.71], [-3.59, 8.89, 12.71], [-3.59, 6.35, 12.71], [-3.59, 5.08, 14.5], [-1.8, 6.35, 14.5], [-5.39, 3.81, 14.5], [-1.8, 7.62, 16.3], [-3.59, 8.89, 16.3], [-3.59, 6.35, 16.3], [-3.59, 5.08, 18.1], [-1.8, 6.35, 18.1], [-5.39, 3.81, 18.1], [-1.8, 7.62, 19.89], [-3.59, 8.89, 19.89], [-3.59, 6.35, 19.89], [-3.6, 5.08, 21.69], [-1.83, 6.2, 21.71], [-1.73, 8.73, 21.78], [-1.88, 7.57, 23.61], [-3.68, 9.06, 23.39], [-3.71, 6.57, 23.49], [-3.77, 5.16, 25.32], [-1.76, 6.06, 25.18], [-1.94, 8.93, 25.15], [-3.59, 10.16, 7.55], [-5.39, 6.31, 7.29], [1.8, 3.86, 7.29], [-5.39, 7.62, 8.94], [0.0, 3.8, 9.12], [0.0, 1.27, 9.12], [3.59, 5.08, 10.99], [-5.39, 6.35, 10.92], [1.8, 3.82, 10.92], [1.8, 2.54, 12.71], [0.0, 3.81, 12.71], [-0.0, 1.27, 12.71], [0.0, 0.0, 14.5], [-5.39, 6.35, 14.5], [1.8, 3.81, 14.5], [1.8, 2.54, 16.3], [0.0, 3.81, 16.3], [-0.0, 1.27, 16.3], [0.0, 0.0, 18.1], [-5.39, 6.35, 18.1], [1.8, 3.81, 18.1], [1.8, 2.54, 19.89], [0.0, 3.81, 19.89], [-0.0, 1.27, 19.89], [-7.09, 5.08, 21.61], [-5.36, 6.14, 21.55], [1.61, 3.63, 21.77], [1.77, 2.71, 23.74], [-0.19, 3.96, 23.73], [0.09, 1.41, 23.38], [0.03, 0.13, 25.02], [-5.51, 6.4, 25.42], [1.84, 4.04, 25.31], [0.0, 5.08, 7.55], [1.8, 6.31, 7.29], [-1.8, 3.86, 7.29], [-1.79, 2.54, 8.94], [-3.59, 3.8, 9.12], [0.0, 6.35, 9.12], [-0.0, 5.08, 10.99], [-1.8, 1.27, 10.92], [-1.8, 3.82, 10.92], [-1.8, 2.54, 12.71], [-3.59, 3.81, 12.71], [-0.0, 6.35, 12.71], [-0.0, 5.08, 14.5], [-1.8, 1.27, 14.5], [-1.8, 3.81, 14.5], [-1.8, 2.54, 16.3], [-3.59, 3.81, 16.3], [-0.0, 6.35, 16.3], [-0.0, 5.08, 18.1], [1.8, 6.35, 18.1], [-1.8, 3.81, 18.1], [-1.8, 2.54, 19.89], [-3.59, 3.81, 19.89], [-0.0, 6.35, 19.89], [-0.02, 5.05, 21.63], [1.82, 6.22, 21.7], [-1.75, 3.7, 21.64], [-1.78, 2.52, 23.36], [-3.33, 3.97, 23.65], [0.02, 6.51, 23.41], [0.19, 5.39, 25.17], [-1.72, 1.52, 25.23], [-3.23, 4.33, 26.91], [0.09, 1.54, 50.31], [-4.48, 6.45, 49.36], [-0.95, 3.93, 49.4], [-3.56, 4.01, 50.24], [0.22, 5.54, 47.51], [-0.55, 0.71, 47.74], [-4.21, 3.11, 47.66], [-3.41, 8.12, 47.49], [-3.45, 4.23, 45.16], [-0.66, 4.32, 45.17], [-4.26, 6.88, 45.15], [0.16, 1.65, 45.17], [-3.44, 8.04, 42.74], [-4.24, 3.04, 42.75], [-0.66, 0.52, 42.73], [0.17, 5.46, 42.74], [0.16, 1.68, 40.31], [-4.23, 6.84, 40.33], [-0.65, 4.33, 40.31], [-3.41, 4.18, 40.32], [0.18, 5.48, 37.89], [-0.63, 0.48, 37.9], [-4.23, 3.05, 37.88], [-3.4, 7.98, 37.9], [-3.41, 4.2, 35.47], [-0.62, 4.29, 35.48], [-4.22, 6.85, 35.46], [0.2, 1.62, 35.47], [-3.4, 8.01, 33.04], [-4.2, 3.01, 33.06], [-0.62, 0.5, 33.04], [0.21, 5.43, 33.05], [0.35, 1.68, 30.7], [-3.95, 6.99, 30.48], [-0.74, 4.24, 30.64], [-3.47, 4.22, 30.69], [0.1, 5.4, 28.2], [2.78, 5.16, 28.79], [-4.19, 3.03, 28.24], [-3.35, 7.85, 27.95]], "relaxed_positions_A": [[-3.59, 5.08, 7.55], [-1.8, 6.31, 7.29], [-5.39, 3.86, 7.29], [-1.79, 7.62, 8.94], [-3.59, 8.88, 9.12], [-3.59, 6.35, 9.12], [-3.59, 5.08, 10.99], [-1.8, 6.35, 10.92], [-5.39, 3.82, 10.92], [-1.8, 7.62, 12.71], [-3.59, 8.89, 12.71], [-3.59, 6.35, 12.71], [-3.59, 5.08, 14.5], [-1.8, 6.35, 14.5], [-5.39, 3.81, 14.5], [-1.8, 7.62, 16.3], [-3.59, 8.89, 16.3], [-3.59, 6.35, 16.3], [-3.59, 5.08, 18.1], [-1.8, 6.35, 18.1], [-5.39, 3.81, 18.1], [-1.8, 7.62, 19.89], [-3.59, 8.89, 19.89], [-3.59, 6.35, 19.89], [-3.6, 5.07, 21.72], [-1.82, 6.18, 21.71], [-1.73, 8.7, 21.79], [-1.89, 7.56, 23.61], [-3.69, 9.06, 23.41], [-3.72, 6.57, 23.47], [-3.75, 5.16, 25.34], [-1.76, 6.07, 25.16], [-1.92, 8.95, 25.12], [-3.59, 10.16, 7.55], [-5.39, 6.31, 7.29], [1.8, 3.86, 7.29], [-5.39, 7.62, 8.94], [0.0, 3.8, 9.12], [0.0, 1.27, 9.12], [3.59, 5.08, 10.99], [-5.39, 6.35, 10.92], [1.8, 3.82, 10.92], [1.8, 2.54, 12.71], [0.0, 3.81, 12.71], [0.0, 1.27, 12.71], [0.0, 0.0, 14.5], [-5.39, 6.35, 14.5], [1.8, 3.81, 14.5], [1.8, 2.54, 16.3], [0.0, 3.81, 16.3], [0.0, 1.27, 16.3], [0.0, 0.0, 18.1], [-5.39, 6.35, 18.1], [1.8, 3.81, 18.1], [1.8, 2.54, 19.89], [0.0, 3.81, 19.89], [0.0, 1.27, 19.89], [-7.09, 5.07, 21.62], [-5.36, 6.11, 21.53], [1.61, 3.6, 21.77], [1.76, 2.72, 23.77], [-0.19, 3.97, 23.74], [0.11, 1.41, 23.37], [0.04, 0.13, 25.04], [-5.51, 6.41, 25.42], [1.84, 4.06, 25.32], [0.0, 5.08, 7.55], [1.8, 6.31, 7.29], [-1.8, 3.86, 7.29], [-1.79, 2.54, 8.94], [-3.59, 3.8, 9.12], [0.0, 6.35, 9.12], [-0.0, 5.08, 10.99], [-1.8, 1.27, 10.92], [-1.8, 3.82, 10.92], [-1.8, 2.54, 12.71], [-3.59, 3.81, 12.71], [0.0, 6.35, 12.71], [0.0, 5.08, 14.5], [-1.8, 1.27, 14.5], [-1.8, 3.81, 14.5], [-1.8, 2.54, 16.3], [-3.59, 3.81, 16.3], [0.0, 6.35, 16.3], [0.0, 5.08, 18.1], [1.8, 6.35, 18.1], [-1.8, 3.81, 18.1], [-1.8, 2.54, 19.89], [-3.59, 3.81, 19.89], [0.0, 6.35, 19.89], [-0.02, 5.04, 21.65], [1.82, 6.2, 21.7], [-1.74, 3.68, 21.63], [-1.77, 2.52, 23.36], [-3.29, 3.99, 23.65], [0.02, 6.53, 23.41], [0.2, 5.4, 25.19], [-1.71, 1.53, 25.22], [-3.22, 4.27, 26.88], [0.06, 1.61, 50.33], [-4.51, 6.51, 49.38], [-0.97, 4.0, 49.42], [-3.58, 4.08, 50.26], [0.2, 5.6, 47.53], [-0.57, 0.78, 47.76], [-4.23, 3.18, 47.67], [-3.43, 8.19, 47.51], [-3.47, 4.3, 45.18], [-0.68, 4.38, 45.19], [-4.29, 6.95, 45.17], [0.13, 1.72, 45.18], [-3.46, 8.1, 42.76], [-4.27, 3.1, 42.77], [-0.68, 0.59, 42.75], [0.14, 5.52, 42.76], [0.14, 1.74, 40.33], [-4.26, 6.9, 40.34], [-0.67, 4.39, 40.32], [-3.44, 4.24, 40.34], [0.15, 5.55, 37.91], [-0.65, 0.55, 37.92], [-4.25, 3.11, 37.9], [-3.43, 8.04, 37.91], [-3.43, 4.27, 35.49], [-0.64, 4.35, 35.5], [-4.24, 6.92, 35.48], [0.18, 1.69, 35.49], [-3.42, 8.07, 33.06], [-4.23, 3.07, 33.07], [-0.64, 0.56, 33.05], [0.19, 5.49, 33.07], [0.37, 1.72, 30.72], [-3.9, 7.09, 30.47], [-0.76, 4.24, 30.71], [-3.5, 4.31, 30.71], [0.02, 5.4, 28.2], [2.68, 5.24, 28.86], [-4.21, 3.06, 28.3], [-3.38, 7.97, 27.91]], "largest_force_eV_per_A": 0.067}, "notes_on_the_results": {"warnings": ["The joined cell has rearranged, moving an atom of O in ZrO₂ by 2.2 Å, and another search could end elsewhere.", "The crystals have begun to react or mix, and the values include that. These atoms have lost at least half of their shortest bonds to their own crystal, and are bonded to the other: 1 O of ZrO₂ (from Zr to Cd)."]}, "run_times": ["structure search with the learned potential PET-MAD and D3 (139 atoms): 860 s on 16 vCPUs (AMD EPYC).", "r²SCAN+rVV10 potentials and edges of a bulk crystal in our DFT code, 2 runs (3 to 4 atoms): 3 to 4 s each on 16 vCPUs (AMD EPYC).", "HSE06 band edges of a bulk crystal in our DFT code, 2 runs (3 to 4 atoms): 7 to 8 s each on 16 vCPUs (AMD EPYC, Intel Xeon).", "r²SCAN+rVV10 relaxation of a slab in our DFT code, 3 runs (40 to 139 atoms): 50 to 646 s each on 16 vCPUs (AMD EPYC, Intel Xeon).", "r²SCAN+rVV10 single point of a slab in our DFT code, 3 runs (40 to 139 atoms): 53 to 282 s each on 16 vCPUs (AMD EPYC, Intel Xeon)."]}